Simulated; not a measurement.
{"material": "Pm-3m NiAl(110) on Fm-3m PbS(100)", "family": "metals on semiconductors and insulators", "design": {"substrate": "PbS", "film": "NiAl", "fit": 1}, "method": "One abrupt interface between two stoichiometric slabs in vacuum, at 0 K, with the film strained to the substrate. Indices are on the axes of each space group's standard setting. Each crystal was relaxed beforehand in r²SCAN+rVV10 in VASP. The learned potential PET-MAD ranked its faces and endings, and with D3 chose the arrangement, and but for magnetic metals and some other magnets set the film's thinning and inner displacements and each slab's far face, which DFT holds as they are. r²SCAN+rVV10 in our DFT code (PAW, 480 eV, dipole correction) relaxed up to 6 Å on each side of the interface, and the same atoms of each slab alone, for up to three pairs of endings. The values are those of the pair with the highest work of separation less the cost of its two cuts, which is the potential's less what the bare slabs gain in DFT. Band edges are those of the unstrained bulk crystals in HSE06, plus any spin–orbit shift, lined up by the atoms' potentials in each slab's middle, and followed to the interface along any field there. The spin–orbit shifts of PbS are HSE06's own, on that build. They're how far the whole zone's edges move, against the mean potential, when the coupling is turned on.", "check_against_measurements": {"summary": "The barriers were compared with published measurements on 249 pairs, whatever face was measured and with a pair's two barriers related by its measured gap, and were 0.45 eV off for electrons and 0.53 for holes (root mean square), with the largest misses on wide gaps. Their differences between two substrates under one metal beat predicting none, though for electrons only narrowly without the gaps of over 5 eV, but those between two metals on one substrate didn't: they were 0.44 eV off against 0.38, though 70% of those measured at 0.2 eV or more had the right sign. The works were compared with those of 62 pairs, mostly from liquid drops on ceramics or glass and then raised by 28% (the median by which the solid metals' calculated surface energies exceed their liquids' measured surface tensions), and were 0.76 J/m² too high on average, most of all on nitrides, SiC and diamond, and their differences were worse than predicting none (1.04 against 0.54 J/m²). The dipole is unchecked. Where two metals' barriers were calculated to differ by 0.65 eV or more, the measured difference was typically a third of that, so a ranking of metals is the calculation's, and may not hold in real contacts. The 25 electron barriers that were calculated at 0.6 eV or less, with 1.5 eV or more for holes, were 0.5 eV too low on average. About a fifth of the library was added after this comparison: most of its magnets, ordered alloys and semimetals, every crystal of over 24 atoms, and those with Pr, Nd or a noble gas. Eleven electron barriers with those metals, seven of them Cr's, were then 0.77 eV off, or 0.43 without Cr on BN, which was 2.2 eV too low. Three more were stopped unfinished.", "properties": {"electron barrier": {"bar": "missed, with an error in a change of substrate of 0.63 eV, against a bar of 0.40 and 1.31 for predicting no change", "least_change_taken_as_resolved": "0.65 eV"}, "hole barrier": {"bar": "missed, with an error in a change of substrate of 0.80 eV, against a bar of 0.40 and 1.71 for predicting no change", "least_change_taken_as_resolved": "0.8 eV"}}, "failed": {"a barrier's change between two metals on one substrate": "an error of 0.44 eV, against a bar of 0.40 and 0.38 for predicting no change", "work of separation": "an error in a change of 1.04 J/m², against a bar of 0.45 and 0.54 for predicting no change"}}, "known_limit": "Against measurements of liquid metals on crystals with a gap, this method's works of separation did worse than predicting no change. They are those of ideal, clean faces, and can be many times the measured ones, above all on diamond, SiC and nitrides. Our DFT code often warns that a k-mesh, which is shifted off Γ, lacks the crystal's symmetry. For 107 bulk crystals with that warning, the HSE06 gaps were within 0.1 eV of VASP's. Its effect on the slabs is untested.", "warnings": ["Nothing tests how far the two crystals would react in time, or whether this interface could be grown. Other faces, endings or oxygen contents can give very different values."], "caution": "Some of these results are doubtful; see the notes after them.", "substrate": {"formula": "PbS", "space_group": "Fm-3m", "lattice_lengths_A": [5.944, 5.944, 5.944], "face": "(100)", "cells_in_the_ending": 1, "outer_planes_before_relaxing": "PbS, PbS at 3.0 Å", "on_the_relaxed_bare_face": "each element's outermost atom lies at a depth of 0.0 Å for Pb and 0.0 Å for S", "hse06_gap_eV": 0.3, "r2scan_rvv10_gap_without_spin_orbit_coupling_eV": 0.59, "spin_orbit_coupling_included": true, "bare_ionisation_energy_eV": 4.4, "bare_electron_affinity_eV": 4.1}, "film": {"formula": "NiAl", "space_group": "Pm-3m", "lattice_lengths_A": [2.857, 2.857, 2.857], "face": "(110)", "cells_in_the_ending": 1, "outer_planes_before_relaxing": "NiAl, NiAl at 2.0 Å", "on_the_relaxed_bare_face": "each element's outermost atom lies at a depth of 0.0 Å for Al and 0.2 Å for Ni", "note": "The lattice lengths are the unstrained crystal's, and the bare levels the strained film's.", "bare_work_function_eV": 4.87}, "fit": "3 cells of NiAl(110) on 2 of PbS(100), with [1-10] along [011], in 35.3 Å² and 68 atoms; the film is strained by +4.0% and −1.9% in the plane and +0.6% along its normal", "values": {"electron_barrier_eV": -0.06, "hole_barrier_eV": 0.36, "work_of_separation_J_per_m2": 1.13, "shortest_distance_across_A": 2.45, "interface_dipole_eV": 0.83}, "standard_errors": {"electron_barrier_eV": 0.06, "hole_barrier_eV": 0.06, "interface_dipole_eV": 0.06}, "definitions": {"electron_barrier_eV": "The substrate's conduction edge less the Fermi level.", "hole_barrier_eV": "The Fermi level less the substrate's valence edge.", "work_of_separation_J_per_m2": "The energy to part the interface into two relaxed slabs, with the film still strained.", "shortest_distance_across_A": "The shortest distance between an atom of the substrate and one of the film.", "interface_dipole_eV": "How far joining raises the film's levels against the substrate's, from where a common vacuum level puts them.", "standard_errors": "Rough allowances for tied endings, a field in a slab, charge in r²SCAN's bands or a semimetal's gap on the k-mesh. They aren't statistical, and leave out the method's own error."}, "search": ["the learned potential PET-MAD, with D3's dispersion, relaxed 32 placings, and has a work of separation of 1.14 J/m² for this one", "PbS ends, before relaxing and in one cell of its face, in PbS, PbS at 3.0 Å", "NiAl ends, before relaxing and in one cell of its face, in NiAl, NiAl at 2.0 Å"], "other_endings": [], "bonding": "shortest distance across 2.45 Å (Al–S, the film's atom first); contacts within 1.17 times their covalent radii and 0.7 Å of both atoms' shortest: Al–S 8.5 per nm² at 2.45–2.55 Å, Ni–S 2.8 per nm² at 2.57 Å, Ni–Pb 5.7 per nm² at 2.70 Å", "structure": {"cell_A": [[4.203, 0.0, 0.0], [0.0, 8.407, 0.0], [0.0, 0.0, 48.0]], "symbols": "Pb S Pb S Pb S Pb S Pb S Pb S Pb S Pb S Pb S Pb S Pb S Pb S Pb S Pb S Pb S Pb S Ni Al Ni Al Ni Al Ni Al Ni Al Ni Al Ni Al Ni Al Ni Al Ni Al Ni Al Ni Al Ni Al Ni Al Ni Al Ni Al Ni Al Ni Al", "substrate_atoms": 32, "positions_from_the_learned_potential_A": [[2.11, 2.1, 7.12], [0.01, 0.01, 7.17], [0.0, 8.4, 9.94], [2.11, 2.1, 9.9], [2.1, 2.1, 13.05], [0.0, 0.0, 13.05], [0.0, 0.0, 16.02], [2.1, 2.1, 16.02], [2.1, 2.1, 18.99], [0.0, 0.0, 18.99], [0.0, 0.0, 21.97], [2.1, 2.1, 21.97], [2.1, 2.09, 24.84], [0.02, 0.03, 24.82], [0.09, 8.24, 28.22], [2.41, 2.07, 28.79], [2.11, 6.31, 7.12], [0.01, 4.21, 7.17], [0.0, 4.2, 9.94], [2.11, 6.3, 9.9], [2.1, 6.3, 13.05], [0.0, 4.2, 13.05], [0.0, 4.2, 16.02], [2.1, 6.3, 16.02], [2.1, 6.3, 18.99], [0.0, 4.2, 18.99], [0.0, 4.2, 21.97], [2.1, 6.3, 21.97], [2.1, 6.3, 24.89], [0.02, 4.2, 24.82], [0.09, 4.31, 28.22], [2.21, 6.28, 27.84], [2.06, 4.87, 40.77], [4.16, 6.27, 40.88], [4.16, 4.87, 38.78], [2.06, 6.27, 38.83], [2.05, 4.87, 36.8], [4.15, 6.27, 36.79], [4.15, 4.87, 34.77], [2.05, 6.27, 34.78], [2.05, 4.91, 32.74], [4.15, 6.27, 32.78], [4.18, 4.89, 30.82], [2.08, 6.27, 30.45], [2.06, 7.67, 40.77], [4.16, 0.67, 40.88], [4.16, 7.67, 38.78], [2.06, 0.67, 38.83], [2.05, 7.67, 36.8], [4.15, 0.67, 36.79], [4.15, 7.68, 34.77], [2.05, 0.67, 34.76], [2.05, 7.64, 32.74], [4.13, 0.68, 32.75], [4.18, 7.66, 30.82], [2.02, 0.62, 30.74], [2.06, 2.07, 40.77], [4.16, 3.47, 40.88], [4.16, 2.07, 38.78], [2.06, 3.47, 38.83], [2.05, 2.07, 36.8], [4.15, 3.47, 36.79], [4.17, 2.07, 34.77], [2.05, 3.47, 34.76], [2.0, 2.07, 32.72], [4.13, 3.46, 32.75], [4.05, 2.07, 30.79], [2.02, 3.52, 30.74]], "relaxed_positions_A": [[2.11, 2.1, 7.12], [0.01, 0.01, 7.17], [0.0, 8.4, 9.94], [2.11, 2.1, 9.9], [2.1, 2.1, 13.05], [0.0, 0.0, 13.05], [0.0, 0.0, 16.02], [2.1, 2.1, 16.02], [2.1, 2.1, 18.99], [0.0, 0.0, 18.99], [0.0, 0.0, 21.97], [2.1, 2.1, 21.97], [2.11, 2.1, 24.83], [-0.0, 0.01, 24.83], [0.11, 8.27, 28.18], [2.44, 2.07, 28.77], [2.11, 6.31, 7.12], [0.01, 4.21, 7.17], [0.0, 4.2, 9.94], [2.11, 6.3, 9.9], [2.1, 6.3, 13.05], [0.0, 4.2, 13.05], [0.0, 4.2, 16.02], [2.1, 6.3, 16.02], [2.1, 6.3, 18.99], [0.0, 4.2, 18.99], [0.0, 4.2, 21.97], [2.1, 6.3, 21.97], [2.11, 6.3, 24.86], [-0.0, 4.2, 24.83], [0.11, 4.29, 28.18], [2.23, 6.28, 27.86], [2.04, 4.87, 40.74], [4.14, 6.28, 40.86], [4.14, 4.87, 38.75], [2.04, 6.28, 38.81], [2.04, 4.87, 36.77], [4.14, 6.28, 36.76], [4.14, 4.87, 34.75], [2.04, 6.27, 34.75], [2.05, 4.92, 32.68], [4.15, 6.27, 32.76], [4.18, 4.9, 30.81], [2.08, 6.28, 30.4], [2.04, 7.68, 40.74], [4.14, 0.67, 40.86], [4.14, 7.68, 38.75], [2.04, 0.67, 38.81], [2.04, 7.68, 36.77], [4.14, 0.67, 36.76], [4.14, 7.68, 34.75], [2.05, 0.67, 34.73], [2.05, 7.63, 32.68], [4.12, 0.68, 32.73], [4.18, 7.65, 30.81], [2.01, 0.64, 30.71], [2.04, 2.07, 40.74], [4.14, 3.47, 40.86], [4.14, 2.07, 38.75], [2.04, 3.47, 38.81], [2.04, 2.07, 36.77], [4.14, 3.47, 36.76], [4.18, 2.07, 34.75], [2.05, 3.47, 34.73], [2.0, 2.07, 32.69], [4.12, 3.46, 32.73], [4.03, 2.07, 30.78], [2.01, 3.5, 30.71]], "largest_force_eV_per_A": 0.03}, "notes_on_the_results": {"warnings": ["Spin–orbit coupling may close or invert PbS's gap, so its edges may be out by a few tenths of an eV.", "A negative barrier's size isn't reliable, since the edges were corrected after the charge had settled, and the k-mesh misses the band's extremum. It means that there is little or no barrier, and that the other is about the gap.", "The comparison with measurements had no search of the whole zone, and took every spin–orbit shift from r²SCAN, so it doesn't test how the edges of PbS are found here."]}, "run_times": ["structure search with the learned potential PET-MAD and D3 (68 atoms): 118 s on 16 vCPUs (AMD EPYC).", "r²SCAN+rVV10 potentials and edges of a bulk crystal in our DFT code (2 atoms): 5 s on 16 vCPUs (AMD EPYC).", "HSE06 band edges of a bulk crystal in our DFT code (2 atoms): 8 s on 16 vCPUs (AMD EPYC).", "r²SCAN+rVV10 relaxation of a slab in our DFT code, 3 runs (32 to 68 atoms): 24 to 214 s each on 16 vCPUs (AMD EPYC, Intel Xeon).", "r²SCAN+rVV10 single point of a slab in our DFT code, 3 runs (32 to 68 atoms): 33 to 177 s each on 16 vCPUs (AMD EPYC, Intel Xeon).", "HSE06 band edges of PbS, at listed points and over the zone, in our DFT code (2 atoms): 9 s on 16 vCPUs (AMD EPYC).", "HSE06 band edges of PbS over the zone, without and with spin–orbit coupling, each started from r²SCAN, in our DFT code (2 atoms): 54 s on 16 vCPUs (Intel Xeon)."]}